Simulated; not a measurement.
{"formula": "La2TeS2", "space_group": "P-3m1", "property": "lattice thermal conductivity", "of": {"temperature_K": 600}, "method": {"name": "the phonons' Boltzmann equation with three-phonon, four-phonon and isotope scattering, and wave-like tunnelling between branches, on forces from r²SCAN+rVV10", "program": "The DFT code, phono3py 4.13 and FourPhonon 1.3, with our own scripts for the force constants", "known_error": "In our test of r²SCAN near 300 K on 44 crystals that are bonded in three dimensions, it lay typically 13% above single crystals' measured values and 50% above polycrystals', and one in ten was off by a factor of 2."}, "notes": ["The crystal is taken as perfectly ordered, and any mixing of its elements on one kind of site, as in a solid solution, would usually lower the conductivity, and greatly if their masses differ widely.", "The conductivity is a mean over directions, for the perfect lattice as it is at 0 K, whether or not that survives to this temperature.", "The force constants were fitted to the forces in 114 randomly displaced supercells, with Born charges found by perturbation theory with r²SCAN.", "The strongest bonds set the cubic forces' share, which says little of a loosely held atom.", "The carriers' medians are weighted by the heat that each mode carries, and that of the free path needn't be the product of the other two. These medians follow whichever modes still carry the heat, so more scattering can raise them.", "Branches are counted from the lowest at each wavevector.", "The phonons' mesh has 2,601 wavevectors, and a listed mode's share of the heat is that of all its equivalent wavevectors together. The modes nearest Γ also stand for the longer waves that the mesh misses, so their shares, and those of the lowest frequencies, depend on the mesh. The four-phonon rates are sampled at random, so the lifetime and share of a mode that is scattered mostly that way can be far off.", "Tunnelling between branches is in the conductivity, and is left out of the shares of the heat and of the medians.", "Wavevectors q are in the reciprocal axes of the conventional cell.", "The values leave out spin–orbit coupling.", "The remaining notes are on the crystal's structure and ground state.", "The gap in r²SCAN+rVV10 is typically 20 to 30% too narrow, by our tests."], "structure": {"cell": {"a": 4.72, "c": 7.802}, "sites": [["La", "2d", "1/3", "2/3", 0.2658], ["Te", "1a", 0, 0, 0], ["S", "2d", "1/3", "2/3", 0.6365]], "relaxed_in": "r²SCAN+rVV10", "starting_structure": "a guess, made by putting other elements into another crystal's structure, and relaxing or resizing it with learned potentials"}, "values": {"conductivity_W_per_m_K": 2.3, "conductivity_by_axis_W_per_m_K": {"a": 2.2, "b": 2.2, "c": 2.5}, "isotopically_pure_conductivity_W_per_m_K": 2.3, "conductivity_in_100_nm_grains_W_per_m_K": 1.8, "conductivity_by_axis_within_one_100_nm_grain_W_per_m_K": {"a": 1.7, "b": 1.7, "c": 1.9}, "frequency_below_which_heat_is_carried_in_100_nm_grains_cm-1": {"50%": 57, "90%": 103}, "percent_of_heat_by_the_lowest_three_branches_in_100_nm_grains": 73, "lattice_thermal_diffusivity_mm2_per_s": 1.7, "isochoric_heat_capacity_MJ_per_m3_K": 1.36, "heat_carriers": {"median_free_path_nm": 16, "median_speed_km_per_s": 2.0, "median_lifetime_ps": 7.5, "percent_of_heat_capacity_that_carries_half_the_heat": 2.3}, "frequency_below_which_heat_is_carried_cm-1": {"50%": 50, "90%": 93}, "percent_of_heat_by_frequency_cm-1": {"0 to 20": 15, "20 to 40": 23, "40 to 60": 26, "60 to 80": 20, "80 to 100": 8, "100 to 120": 3, "120 to 140": 1, "over 140": 4}, "percent_of_heat_by_branch": {"1": 26, "2": 27, "3": 25, "4": 6, "5": 5, "6": 2, "7 to 15": 9}, "modes_that_carry_the_most_heat": [{"branch": 3, "at": "q = (1/17, 0, 0)", "equivalent_wavevectors": 6, "frequency_cm-1": 20, "speed_km_per_s": 4.1, "lifetime_ps": 45, "percent_of_heat": 4.0}, {"branch": 2, "at": "q = (0, 1/17, 1/9)", "equivalent_wavevectors": 6, "frequency_cm-1": 16, "speed_km_per_s": 2.4, "lifetime_ps": 89, "percent_of_heat": 2.4}, {"branch": 1, "at": "q = (0, 1/17, 1/9)", "equivalent_wavevectors": 6, "frequency_cm-1": 14, "speed_km_per_s": 2.0, "lifetime_ps": 99, "percent_of_heat": 1.9}, {"branch": 3, "at": "q = (1/17, 0, 1/9)", "equivalent_wavevectors": 6, "frequency_cm-1": 30, "speed_km_per_s": 4.3, "lifetime_ps": 21, "percent_of_heat": 1.8}, {"branch": 3, "at": "q = (0, 0, 1/9)", "equivalent_wavevectors": 2, "frequency_cm-1": 19, "speed_km_per_s": 3.9, "lifetime_ps": 55, "percent_of_heat": 1.6}, {"branch": 1, "at": "q = (0, 2/17, 1/9)", "equivalent_wavevectors": 6, "frequency_cm-1": 23, "speed_km_per_s": 2.0, "lifetime_ps": 100, "percent_of_heat": 1.5}, {"branch": 1, "at": "q = (1/17, 0, 1/9)", "equivalent_wavevectors": 6, "frequency_cm-1": 14, "speed_km_per_s": 2.0, "lifetime_ps": 62, "percent_of_heat": 1.2}, {"branch": 2, "at": "q = (1/17, 1/17, 1/9)", "equivalent_wavevectors": 12, "frequency_cm-1": 21, "speed_km_per_s": 2.4, "lifetime_ps": 27, "percent_of_heat": 1.1}], "heat_capacity_weighted_anharmonic_linewidth_percent_of_frequency": 2.9, "cubic_forces_at_classical_thermal_displacements_percent_of_harmonic": 26, "four_phonon_percent_of_heat_carrying_phonons_scattering": 15, "tunnelling_percent_of_conductivity": 4}, "ground_state": {"method": "r²SCAN+rVV10", "program": "dft", "energy_above_hull_meV_per_atom": 0, "magnetic_order": "none"}, "notes_on_the_results": {"notes": ["The conductivity would be 22% higher without four-phonon scattering, and 1% lower in the relaxation-time approximation.", "Our own correction for the longest sound waves, which phono3py's mesh samples poorly, gives 7% of the conductivity.", "The grains' walls are taken to scatter every phonon. The conductivity in grains includes 0.10 W/(m K) of tunnelling, which was calculated again with the walls' scattering added to the modes' widths. The values by axis within one grain include tunnelling.", "Tunnelling isn't calculated again for the mean values without four-phonon scattering and with one isotope of each element, but is held at 0.10 W/(m K).", "By the fitted force constants, the lowest optical mode at Γ is 78 cm⁻¹, moving the atoms mostly perpendicular to c, with 92% of its kinetic energy on La; and the lowest mode of the waves that double the cell, at A, is 51 cm⁻¹, moving the atoms mostly perpendicular to c, with 83% of its kinetic energy on La and 17% on S. A mode can be low because its atoms are heavy, so these shares needn't show which atom is held most loosely.", "A separate calculation of its harmonic spectrum, by frozen waves, found no imaginary mode at its own wavevectors."]}, "run_times": {"this_property": ["Drawing of randomly displaced supercells: 1 s on 4 vCPUs (AMD EPYC).", "r²SCAN+rVV10 single point, 64 runs: from 8 s (30 atoms, 2×2×2 k-mesh) to 23 s (30 atoms, 18 k-points) on 16 vCPUs (AMD EPYC), summing to 13 min.", "r²SCAN+rVV10 single point, 54 runs: from 14 s (20 atoms, 2×2×2 k-mesh) to 30 s (25 atoms, 8 k-points) on 4 vCPUs (AMD EPYC), summing to 19 min.", "r²SCAN DFPT permittivity and Born charges with their ground state (5 atoms, 144 k-points, further k-points of its own for the field's response): 34 s on 4 vCPUs (AMD EPYC).", "phono3py and FourPhonon, phonon Boltzmann transport with three-phonon scattering and randomly sampled four-phonon processes, after a fit of force constants to given forces (5 atoms, 2,601 three-phonon q-points): 2.7 min on 16 vCPUs (Intel Xeon).", "Together these used 5.5 vCPU-hours."]}}